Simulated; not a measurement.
{"formula": "SrSn2", "space_group": "P6_3mc", "property": "plasma frequency and Fermi velocity", "method": {"name": "r²SCAN", "program": "The DFT code and BoltzTraP2 26.3.1", "known_error": "In our tests on 28 metals, its plasma frequencies missed the measured ones by 13% in the median and were mostly too high, most of all in the magnets Fe and FeSn, at 1.7 and 2.6 times the measured."}, "notes": ["BoltzTraP2 interpolated the bands from 1386 irreducible k-points. The sums over the Fermi surface are at 300 K, without spin–orbit coupling. The plasma frequency is Drude's, unscreened. All electrons are taken to have one mean free path λ, which isn't calculated. Correlations that make electrons heavier are left out."], "caution": "Some of these results are doubtful; see the notes after them.", "structure": {"cell": {"a": 4.567, "c": 11.246}, "sites": [["Sr", "2b", "1/3", "2/3", 0], ["Sn", "2a", 0, 0, 0.2048], ["Sn", "2b", "1/3", "2/3", 0.3174]], "relaxed_in": "r²SCAN", "starting_structure": "a guess, made by putting other elements into another crystal's structure, and relaxing or resizing it with learned potentials"}, "values": {"plasma_frequency_eV": 1.18, "rms_fermi_velocity_1e5_m_per_s": 4.95, "resistivity_times_mean_free_path_1e-16_ohm_m2": 191, "lowest_plasma_frequency_eV": 1.0, "highest_plasma_frequency_eV": 1.26, "resistivity_times_mean_free_path_along_best_axis_1e-16_ohm_m2": 169, "resistivity_times_mean_free_path_along_worst_axis_1e-16_ohm_m2": 254}, "ground_state": {"method": "r²SCAN", "program": "dft", "energy_above_hull_meV_per_atom": 0, "magnetic_order": "none"}, "notes_on_the_results": {"notes": ["The plasma frequency is 1.26 eV in the ab plane and 1.00 along c, with a root mean square of 1.18. On their own k-mesh, these sums have 0.073 states per eV and atom at the Fermi level.", "The resistivity times λ is 169 × 10⁻¹⁶ Ω m² in the ab plane and 254 along c, with a harmonic mean of 191.", "In this method it has few carriers, whose number rests on a slight overlap of the bands, so these figures are only rough."]}, "run_times": {"this_property": ["r²SCAN single point with band energies, 2 runs (6 atoms, 324 k-points): 25 s (bands at 42 k-points) and 40 s (bands at 108 k-points) on 4 vCPUs (Intel Xeon).", "r²SCAN single point with band energies, 7 runs (6 atoms, 324 k-points): from 9 s (bands at 320 k-points) to 43 s (bands at 1,386 k-points) on 16 vCPUs, summing to 2.0 min.", "BoltzTraP2, band interpolation and Boltzmann transport, 5 runs (6 atoms, 3 bands): from 3 s (42 irreducible k-points) to 16 s (1,386 irreducible k-points) on 4 vCPUs (AMD EPYC), summing to 32 s.", "Together these used 39 vCPU-minutes."]}}